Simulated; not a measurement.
{"formula": "Ca3Sb2", "space_group": "P-3m1", "property": "phonon spectrum", "method": {"name": "harmonic phonons by finite displacements in r²SCAN+rVV10", "program": "The DFT code for the forces and phonopy 4.13 for the interpolation, with our own scripts for the force constants and sums", "known_error": "In our tests of r²SCAN on insulators without moments, the highest optical frequency at Γ, without any longitudinal shift, was typically 1.3% from the measured one (91 crystals) and the entropy at 298 K 1.2% (62), with nine in ten within about 6 and 4%, but one soft polar mode was 30% too low."}, "notes": ["The force constants are from frozen waves at 8 distinct wavevectors, on a superlattice that is at least 14 Å across.", "The LO–TO splitting is from Born charges and ε∞ found by perturbation theory with r²SCAN.", "The optical frequencies at Γ are without the shift of the longitudinal modes.", "The sums over the modes are given whether or not the crystal survives to each temperature, and leave out anharmonicity and thermal expansion.", "An instability between the calculated wavevectors could be missed, as could a weak one to a uniform strain.", "The Debye temperature is that of a Debye spectrum with the same mean frequency, and can lie far from the usual one, which rests on the sound waves.", "The dispersion's lines are in the reciprocal axes of the conventional cell, and run from Γ up to the wave that doubles the primitive cell. A point with * is interpolated, which is least sure for the lowest branches, and can make a real mode imaginary. At ζ = 0 the longitudinal modes have their shift for that direction.", "The values leave out spin–orbit coupling.", "The remaining notes are on the crystal's structure and ground state.", "Without spin–orbit coupling, a narrow gap in r²SCAN+rVV10 of a compound of Sb, Te, Hg or Tl can be too wide as well as too narrow."], "caution": "The crystal's structure or ground state is in some doubt; see the notes after the results.", "structure": {"cell": {"a": 5.123, "c": 7.342}, "sites": [["Ca", "1a", 0, 0, 0], ["Ca", "2d", "1/3", "2/3", 0.337], ["Sb", "2d", "1/3", "2/3", 0.7779]], "relaxed_in": "r²SCAN+rVV10", "starting_structure": "a guess, made by putting other elements into another crystal's structure, and relaxing or resizing it with learned potentials"}, "values": {"has_imaginary_modes": false, "highest_frequency_cm-1": 235, "optical_frequencies_at_gamma_cm-1": [79, 79, 104, 123, 136, 136, 156, 179, 192, 192, 202, 202], "highest_longitudinal_frequency_at_gamma_cm-1": 224, "frequencies_at_zone_boundary_cm-1": {"L": [27, 65, 68, 82, 103, 118, 120, 121, 134, 138, 163, 194, 203, 206, 235], "A": [51, 53, 53, 59, 59, 82, 137, 137, 151, 177, 180, 192, 192, 201, 201], "M": [54, 75, 80, 86, 96, 103, 118, 121, 129, 149, 168, 187, 202, 208, 219]}, "dispersion_cm-1": {"(ζ, 0, 0)": {"ζ = 0": [0, 0, 0, 79, 79, 104, 123, 136, 153, 156, 179, 192, 202, 202, 224], "ζ = 1/8*": [20, 25, 39, 80, 82, 102, 125, 133, 143, 161, 172, 191, 203, 205, 223], "ζ = 1/4*": [38, 47, 71, 83, 90, 97, 128, 128, 130, 157, 166, 190, 205, 207, 219], "ζ = 3/8*": [49, 65, 85, 86, 92, 99, 120, 123, 130, 151, 166, 188, 205, 207, 218], "ζ = 1/2": [54, 75, 80, 86, 96, 103, 118, 121, 129, 149, 168, 187, 202, 208, 219]}, "(ζ, ζ, 0)": {"ζ = 0": [0, 0, 0, 79, 79, 104, 123, 136, 153, 156, 179, 192, 202, 202, 224], "ζ = 1/6": [42, 55, 79, 87, 90, 95, 123, 127, 133, 157, 162, 191, 206, 207, 217], "ζ = 1/4*": [54, 72, 85, 93, 96, 98, 117, 119, 130, 157, 162, 191, 205, 207, 210], "ζ = 1/3": [58, 80, 80, 97, 97, 100, 118, 118, 128, 160, 160, 194, 203, 203, 207], "ζ = 1/2": [54, 75, 80, 86, 96, 103, 118, 121, 129, 149, 168, 187, 202, 208, 219]}, "(0, 0, ζ)": {"ζ = 0": [0, 0, 0, 79, 79, 104, 136, 136, 156, 172, 184, 192, 192, 202, 202], "ζ = 1/8*": [15, 15, 15, 78, 78, 102, 136, 136, 155, 173, 183, 192, 192, 202, 202], "ζ = 1/4*": [30, 30, 30, 73, 73, 96, 136, 136, 153, 175, 182, 192, 192, 201, 201], "ζ = 3/8*": [44, 44, 44, 66, 66, 87, 137, 137, 151, 176, 180, 192, 192, 201, 201], "ζ = 1/2": [51, 53, 53, 59, 59, 82, 137, 137, 151, 177, 180, 192, 192, 201, 201]}}, "density_of_states": {"bin_width_cm-1": 20, "percent_of_modes": [1, 3, 6, 11, 11, 11, 16, 8, 6, 7, 17, 3]}, "mean_frequency_cm-1": 131, "mean_frequency_by_element_cm-1": {"Ca": 155, "Sb": 96}, "debye_temperature_of_the_mean_frequency_K": 252, "widest_gap_cm-1": 0, "zero_point_energy_meV_per_atom": 24.4, "vibrational_free_energy_meV_per_atom": {"50 K": 23, "100 K": 18, "200 K": -7, "298 K": -43, "600 K": -197, "1000 K": -461}, "vibrational_entropy_J_per_K_mol_atoms": {"50 K": 5.8, "100 K": 15.8, "200 K": 30.3, "298 K": 39.7, "600 K": 56.8, "1000 K": 69.5}, "isochoric_heat_capacity_J_per_K_mol_atoms": {"50 K": 10.0, "100 K": 18.4, "200 K": 22.9, "298 K": 24.0, "600 K": 24.7, "1000 K": 24.9}, "isochoric_specific_heat_at_298_K_J_per_g_K": 0.33, "mean_on_site_force_constant_N_per_m": {"Ca": 62, "Sb": 81}, "rms_displacement_along_one_axis_at_298_K_Å": {"Ca": 0.138, "Sb": 0.125}, "rms_displacement_along_one_axis_at_0_K_Å": {"Ca": 0.058, "Sb": 0.043}, "rms_displacement_by_axis_at_298_K_Å": {"Ca": {"c": 0.163, "perpendicular to c": 0.124}, "Sb": {"c": 0.147, "perpendicular to c": 0.111}}}, "measured": ["Measured on Ca3Sb2 (phase not stated): standard entropy 157.4 J/(mol K) (298 K).", "Measured on Ca3Sb2 (phase not stated): standard entropy 157.4 J/(mol K), or 31.48 J/(K·mol of atoms) (298 K)."], "ground_state": {"method": "r²SCAN+rVV10", "program": "dft", "energy_above_hull_meV_per_atom": 31, "magnetic_order": "none"}, "notes_on_the_results": {"notes": ["The zone's boundary is listed only where a wave doubles the cell. The softest mode there has 62% of its kinetic energy on Sb and 38% on Ca. Ca moves furthest.", "The spectrum has no gap wider than 6 cm⁻¹.", "The remaining notes are on the crystal's structure and ground state.", "Another structure of this formula, one built by analogy with a form of Ca₂CdSb₂, in space group Pnma, lies 28 meV per atom below the crystal."]}, "run_times": {"this_property": ["r²SCAN+rVV10 single point, 7 runs (5 atoms, 144 k-points): 7 to 31 s each on 4 vCPUs (Intel Xeon), summing to 2.6 min.", "r²SCAN+rVV10 single point, 30 runs: from 8 s (10 atoms, 72 k-points) to 56 s (30 atoms, 24 k-points) on 16 vCPUs, summing to 11 min.", "r²SCAN DFPT permittivity and Born charges with their ground state (5 atoms, 108 k-points, 240-point k-mesh for the density and further k-points of its own for the field's response): 46 s on 4 vCPUs (Intel Xeon).", "phonopy, phonon spectrum and thermal properties from given force constants (5 atoms): 2 s on 4 vCPUs (AMD EPYC).", "phonopy, phonon density of states from given force constants (5 atoms): 1 s on 4 vCPUs (Intel Xeon).", "phonopy, phonon dispersion from given force constants (5 atoms): 1 s on 4 vCPUs (Intel Xeon).", "Together these used 3.1 vCPU-hours."]}}